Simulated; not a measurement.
{"title": "S dissolved in NbO-type WN, between its sites and at its vacancies", "series": ["Light impurities in NbO-type WN, at N vacancies", "Light impurities in NbO-type WN, at W vacancies", "Light impurities in NbO-type WN, between the sites", "S in conducting nitrides, at vacancies", "S in conducting nitrides, between the sites"], "method": "Plane-wave PAW DFT in VASP 6.6.1, in a neutral periodic cell of the ideal crystal, of fixed size, with no spin–orbit coupling. The supercells have no spin, though PBEsol tested the guest's main structures for a moment. The learned potentials PET-OMat-S 1.0 and PET-MAD-S 1.6 proposed structures and shaped the optimiser's steps, and give none of the values. r²SCAN relaxed them with quicker settings: a coarse 2×2×2 k-mesh, a smearing of 0.2 eV, a cutoff of 400 eV, and softer PAW datasets, some with fewer semicore shells. Those also gave the guest's force constants, by central differences with the host held still. Its final energies are single points at 500 eV, with the recommended or harder datasets, on a 5×5×5 mesh in the coarse mesh's density (Harris's energy), extrapolated from a smearing of 0.1 eV to none. For those each structure was given any symmetry that it had within 0.1 Å, and stretched to those datasets' lattice, which was relaxed at 800 eV. r²SCAN+rVV10, PBEsol and RPBE gave single points at those structures on the coarse mesh, stretched to each one's own lattice (for r²SCAN+rVV10 only to first order, by the pressure), and take r²SCAN's correction for the mesh and its force constants. Each relaxed its own gases and elements.", "search": "Each potential relaxed the guest from starts all over the crystal and within 2.8 Å of each vacancy, and shook the lowest forms. Forms with a neighbour of another element in the vacancy, and the guest at that neighbour's site, were also sought. r²SCAN screened the unlike low ones by single points, and relaxed the likeliest. A lower form can be missed, and the guest meets no other defect or guest. Twenty random cases were searched again, harder and from another seed but with the same potentials. They gave no lower interstitial, and one trap that was 0.04 eV lower. ", "definitions": "A solution energy is that of putting one guest atom in the crystal, in the lowest form found, and is positive where that costs energy. It's static unless it has the zero-point energies, of the guest and the gas alone. At a vacancy the guest may take the empty site or lie beside it, and the removed atom joins its own pure element (N₂ gas; body-centred cubic W), so those energies are lower in a crystal that is poor in that element, and the sites are not for one equilibrium. A binding energy is that gained when an interstitial guest meets a vacancy that is already there. A solubility is the guests per host atom in equilibrium with 1 bar of each named gas, for an ideal gas and guests that don't meet. Above about −2 it only says how far the guest's activity must fall for the solution to be dilute, and any compound that the guest forms with the host would cap it. Values at a temperature count the guest's own harmonic vibrations and its equivalent places, but not the host's vibrations, expansion, melting or changes of phase, which can be worth a decade or two. A relaxation volume is the defect's swelling of the crystal at a fixed shape: the rise in the cell's pressure times its volume, over the bulk modulus for an even scaling of the perfect crystal. A free crystal's can differ much where the crystal is anisotropic or its atoms shift under pressure, and a small one even in sign. The strain energy is roughly what the even swelling would release, and hasn't been taken off.", "known_errors": "We found no sound measurement for this sort of guest and host, so these values are unchecked. In tests, a still finer mesh moved solution and binding energies by up to 0.07 eV (6%) in eight cases, harder datasets at 600 eV by up to 0.04 eV (1%) in six, and a self-consistent density moved five solution energies by up to 0.03 eV (1%). Seventeen metals' vacancies were within 3% of a second program's. The fine mesh's own correction can be 0.6 eV (20 to 60%), so the other methods, which borrow it, aren't wholly independent. The cell's size wasn't tested. Relaxation volumes come from the coarse mesh, and were up to 12% off for five interstitials, and probably about 20% for copper's vacancy, though one doubtful test gave 50%.", "doubts": ["Some of these results are doubtful; see the notes after them."], "host": {"name": "NbO-type WN", "structure": "NbO type, which is rock salt with ordered vacancies on a quarter of both sites", "space_group": "Pm-3m (221)", "r²SCAN lattice constants, Å": [4.107, 4.107, 4.107], "r²SCAN bulk modulus, under a uniform stretch with no relaxation, GPa": 372, "supercell": "96 sites, about 12 Å or more from their images", "formation energy, eV per atom": {"r²SCAN": -0.45, "r²SCAN+rVV10": -0.51, "PBEsol": -0.54, "RPBE": -0.23}, "r²SCAN mean Bader charges, e": {"W": 1.46, "N": -1.46}}, "forms": {"as an interstitial": {"solution energy, eV": {"from S₂ gas": {"static": {"r²SCAN": 2.21, "r²SCAN+rVV10": 2.03, "PBEsol": 2.02, "RPBE": 2.66}, "with zero-point energies": {"r²SCAN": 2.26, "r²SCAN+rVV10": 2.08, "PBEsol": 2.08, "RPBE": 2.71}}, "from H₂S, leaving H₂": {"static": {"r²SCAN": 3.02, "r²SCAN+rVV10": 2.84, "PBEsol": 2.99, "RPBE": 3.43}, "with zero-point energies": {"r²SCAN": 2.96, "r²SCAN+rVV10": 2.78, "PBEsol": 2.93, "RPBE": 3.37}}}, "agreement": "r²SCAN, r²SCAN+rVV10, PBEsol and RPBE put the static solution energy from S₂ gas from 2.02 to 2.66 eV, a spread of 29% of r²SCAN's value.", "log₁₀ of the solubility in this form": {"under S₂": {"100 °C": {"r²SCAN": -35.1, "r²SCAN+rVV10": -32.7, "PBEsol": -32.6, "RPBE": -41.2}, "400 °C": {"r²SCAN": -21.6, "r²SCAN+rVV10": -20.2, "PBEsol": -20.2, "RPBE": -25.0}, "800 °C": {"r²SCAN": -15.2, "r²SCAN+rVV10": -14.4, "PBEsol": -14.4, "RPBE": -17.4}}, "under H₂S and H₂": {"100 °C": {"r²SCAN": -43.0, "r²SCAN+rVV10": -40.6, "PBEsol": -42.5, "RPBE": -48.6}, "400 °C": {"r²SCAN": -24.9, "r²SCAN+rVV10": -23.6, "PBEsol": -24.7, "RPBE": -28.0}, "800 °C": {"r²SCAN": -16.4, "r²SCAN+rVV10": -15.6, "PBEsol": -16.2, "RPBE": -18.3}}}, "r²SCAN's lowest form": {"form": "The guest is on a site of N, 0.0 Å from its centre. An atom of N (3.0 Å from the guest) lies off the sites, or shares one.", "guest's nearest atoms' distances, Å": {"W": [2.25, 2.25, 2.27, 2.27], "N": [2.92, 2.92, 2.92, 2.92, 2.93, 2.93, 2.93, 2.93]}, "guest's Bader charge, e": -1.01, "guest's Bader volume, Å³": 15.4, "quanta of the guest's vibrations, meV": [19, 63, 70], "relaxation volume, Å³": 14.1, "strain energy of the fixed cell, eV": 0.21, "atoms around the guest (x y z from it, Å)": "W -2.25 0.00 0.18; W 0.18 0.00 -2.25; W -0.04 0.00 2.27; W 2.27 0.00 -0.04; N -0.01 -2.05 2.08; N 2.08 2.05 -0.01; N 2.08 -2.05 -0.01; N -0.01 2.05 2.08; N -2.09 -2.05 0.00; N 0.00 2.05 -2.09; N 0.00 -2.05 -2.09; N -2.09 2.05 0.00; N -2.09 0.00 -2.09"}}, "at the N vacancy": {"lone vacancy's formation energy, eV": {"r²SCAN": 3.07, "r²SCAN+rVV10": 3.27, "PBEsol": 3.22, "RPBE": 2.43}, "solution energy, with the making of the vacancy, eV": {"from S₂ gas": {"static": {"r²SCAN": 1.95, "r²SCAN+rVV10": 1.93, "PBEsol": 1.76, "RPBE": 1.72}, "with zero-point energies": {"r²SCAN": 2.01, "r²SCAN+rVV10": 1.98, "PBEsol": 1.81, "RPBE": 1.77}}, "from H₂S, leaving H₂": {"static": {"r²SCAN": 2.77, "r²SCAN+rVV10": 2.74, "PBEsol": 2.73, "RPBE": 2.49}, "with zero-point energies": {"r²SCAN": 2.71, "r²SCAN+rVV10": 2.68, "PBEsol": 2.67, "RPBE": 2.43}}}, "binding energy, eV": {"static": {"r²SCAN": 3.32, "r²SCAN+rVV10": 3.37, "PBEsol": 3.49, "RPBE": 3.38}, "with zero-point energies": {"r²SCAN": 3.32, "r²SCAN+rVV10": 3.37, "PBEsol": 3.49, "RPBE": 3.37}}, "agreement": "r²SCAN, r²SCAN+rVV10, PBEsol and RPBE put the static binding energy from 3.32 to 3.49 eV, a spread of 5% of r²SCAN's value.", "log₁₀ of the vacancies per host atom that would trap half of the guests": {"100 °C": {"r²SCAN": -44.5, "r²SCAN+rVV10": -45.1, "PBEsol": -46.7, "RPBE": -45.2}, "400 °C": {"r²SCAN": -24.5, "r²SCAN+rVV10": -24.9, "PBEsol": -25.8, "RPBE": -24.9}, "800 °C": {"r²SCAN": -15.2, "r²SCAN+rVV10": -15.5, "PBEsol": -16.0, "RPBE": -15.5}}, "in r²SCAN": {"form": "The guest is on a site of N, 0.0 Å from its centre.", "guest's nearest atoms' distances, Å": {"W": [2.26, 2.26, 2.26, 2.26], "N": [2.92, 2.92, 2.92, 2.92, 2.92, 2.92, 2.92, 2.92]}, "guest's Bader charge, e": -1.07, "guest's Bader volume, Å³": 15.7, "quanta of the guest's vibrations, meV": [21, 66, 66], "relaxation volume, Å³": 10.3, "strain energy of the fixed cell, eV": 0.11, "atoms around the guest (x y z from it, Å)": "W 2.26 0.00 0.00; W 0.00 2.26 0.00; W -2.26 0.00 0.00; W 0.00 -2.26 0.00; N 2.09 0.00 2.05; N -2.09 0.00 -2.05; N 0.00 2.09 2.05; N 0.00 -2.09 -2.05; N -2.09 0.00 2.05; N 0.00 -2.09 2.05; N 2.09 0.00 -2.05; N 0.00 2.09 -2.05"}}, "at the W vacancy": {"lone vacancy's formation energy, eV": {"r²SCAN": 4.09, "r²SCAN+rVV10": 4.27, "PBEsol": 4.54, "RPBE": 3.71}, "solution energy, with the making of the vacancy, eV": {"from S₂ gas": {"static": {"r²SCAN": 2.72, "r²SCAN+rVV10": 2.65, "PBEsol": 2.89, "RPBE": 2.94}, "with zero-point energies": {"r²SCAN": 2.77, "r²SCAN+rVV10": 2.7, "PBEsol": 2.93, "RPBE": 2.99}}, "from H₂S, leaving H₂": {"static": {"r²SCAN": 3.54, "r²SCAN+rVV10": 3.47, "PBEsol": 3.85, "RPBE": 3.71}, "with zero-point energies": {"r²SCAN": 3.47, "r²SCAN+rVV10": 3.4, "PBEsol": 3.79, "RPBE": 3.65}}}, "binding energy, eV": {"static": {"r²SCAN": 3.57, "r²SCAN+rVV10": 3.64, "PBEsol": 3.68, "RPBE": 3.43}, "with zero-point energies": {"r²SCAN": 3.58, "r²SCAN+rVV10": 3.65, "PBEsol": 3.68, "RPBE": 3.43}}, "agreement": "r²SCAN, r²SCAN+rVV10, PBEsol and RPBE put the static binding energy from 3.43 to 3.68 eV, a spread of 7% of r²SCAN's value.", "log₁₀ of the vacancies per host atom that would trap half of the guests": {"100 °C": {"r²SCAN": -48.9, "r²SCAN+rVV10": -49.8, "PBEsol": -50.3, "RPBE": -46.9}, "400 °C": {"r²SCAN": -27.4, "r²SCAN+rVV10": -27.9, "PBEsol": -28.1, "RPBE": -26.3}, "800 °C": {"r²SCAN": -17.4, "r²SCAN+rVV10": -17.7, "PBEsol": -17.9, "RPBE": -16.7}}, "in r²SCAN": {"form": "The guest is on a site of N, 0.28 Å from its centre. Site with no atom of its own within 0.7 Å: W (1.8 Å from the guest). An atom of N (2.8 Å from the guest) lies off the sites, or shares one.", "guest's nearest atoms' distances, Å": {"W": [2.25, 2.25, 2.35], "N": [2.74, 2.74, 2.84]}, "guest's Bader charge, e": -0.81, "guest's Bader volume, Å³": 17.1, "quanta of the guest's vibrations, meV": [27, 44, 69], "relaxation volume, Å³": 7.0, "strain energy of the fixed cell, eV": 0.05, "atoms around the guest (x y z from it, Å)": "W -0.37 2.22 0.00; W -0.35 -2.23 0.00; W -2.35 0.06 0.00; N 1.76 0.03 2.10; N 1.76 0.03 -2.10; N 1.78 2.22 0.00; N -0.28 -2.06 -2.06; N -0.28 -2.06 2.06; N -0.28 2.14 2.07; N -0.28 2.14 -2.07; N -2.33 0.05 -2.05; N -2.33 0.05 2.05; W 1.77 -1.95 -2.10; W 1.77 -1.95 2.10; W 1.78 1.98 2.16; W 1.78 1.98 -2.16"}}}, "notes_on_the_results": {"doubts": ["This crystal has empty places, and in the lowest interstitial at least one of its atoms has left its own site, which may take a high barrier. By the quicker settings, the guest in the undisturbed crystal lies about 0.4 eV higher, and would have a higher solution energy, a stronger binding to vacancies and perhaps a lower barrier, by up to that much."]}, "run_times": ["a perfect crystal, relaxed in r²SCAN in VASP, 3 runs (1 to 6 atoms): 75 to 415 s each on 32 vCPUs (AMD EPYC).", "a perfect crystal, relaxed in PBEsol in VASP, 2 runs (1 to 6 atoms): 55 to 109 s each on 32 vCPUs (AMD EPYC).", "a perfect crystal, relaxed in RPBE in VASP, 2 runs (1 to 6 atoms): 168 to 188 s each on 32 vCPUs (AMD EPYC).", "a perfect crystal, relaxed in r²SCAN+rVV10 in VASP, 2 runs (1 to 6 atoms): 73 to 269 s each on 32 vCPUs (AMD EPYC).", "a reference gas, relaxed in r²SCAN in VASP, with its vibrations, 4 runs (2 to 3 atoms): 197 to 384 s each on 16 vCPUs (AMD EPYC).", "a reference gas, relaxed in PBEsol in VASP, with its vibrations, 4 runs (2 to 3 atoms): 131 to 232 s each on 16 vCPUs (AMD EPYC).", "a reference gas, relaxed in RPBE in VASP, with its vibrations, 4 runs (2 to 3 atoms): 90 to 222 s each on 16 vCPUs (AMD EPYC, Intel Xeon).", "a reference gas, relaxed in r²SCAN+rVV10 in VASP, with its vibrations, 4 runs (2 to 3 atoms): 550 to 1,448 s each on 16 vCPUs (AMD EPYC, Intel Xeon).", "single points in r²SCAN and r²SCAN+rVV10 in VASP, with Bader charges by critic2, and r²SCAN's levels on the fine mesh, 9 runs (95 to 97 atoms): 2,081 to 5,689 s each on 32 vCPUs (AMD EPYC, Intel Xeon).", "a PBEsol single point in VASP, on the coarse mesh, 9 runs (95 to 97 atoms): 477 to 918 s each on 16 vCPUs (AMD EPYC, Intel Xeon).", "a RPBE single point in VASP, on the coarse mesh, 9 runs (95 to 97 atoms): 733 to 1,272 s each on 16 vCPUs (AMD EPYC, Intel Xeon).", "a search for forms and paths with the learned potential PET-OMat-S 1.0, which only proposes structures (97 atoms): 1,324 s on 8 vCPUs (AMD EPYC).", "a search for forms and paths with the learned potential PET-MAD-S 1.6, which only proposes structures (97 atoms): 3,612 s on 8 vCPUs (AMD EPYC).", "the choice of the next runs, with any further paths from the learned potential PET-OMat-S 1.0, 8 runs: 3 to 14 s each on 4 vCPUs (AMD EPYC, Intel Xeon).", "a r²SCAN single point in VASP, to screen a proposed structure, 76 runs (95 to 97 atoms): 431 to 1,163 s each on 16 vCPUs (AMD EPYC, Intel Xeon).", "a r²SCAN relaxation in VASP, with the guest's force constants, 8 runs (96 to 97 atoms): 1,669 to 5,841 s each on 32 vCPUs (AMD EPYC, Intel Xeon).", "a r²SCAN search for a saddle in VASP, with the guest's force constants and a descent to its ends, 4 runs (97 atoms): 4,727 to 9,522 s each on 32 vCPUs (AMD EPYC, Intel Xeon).", "a r²SCAN search for a saddle in VASP, from an elastic band, with the guest's force constants and a descent to its ends (97 atoms): 7,873 s on 32 vCPUs (AMD EPYC).", "PBEsol single points in VASP, with and without spin, 4 runs (96 to 97 atoms): 1,240 to 1,520 s each on 16 vCPUs (AMD EPYC, Intel Xeon).", "a search for single sites' forms with the learned potential PET-MAD-S 1.6, which only proposes structures, 2 runs (95 atoms): 425 to 642 s each on 4 vCPUs (AMD EPYC).", "a search for single sites' forms with the learned potential PET-OMat-S 1.0, which only proposes structures, 2 runs (95 atoms): 342 to 377 s each on 4 vCPUs (AMD EPYC).", "a r²SCAN relaxation in VASP, 2 runs (95 atoms): 1,080 to 1,667 s each on 32 vCPUs (AMD EPYC).", "a search for the guest's forms at a vacancy with the learned potential PET-OMat-S 1.0, which only proposes structures, 4 runs (96 atoms): 129 to 225 s each on 8 vCPUs (AMD EPYC).", "a search for the guest's forms at a vacancy with the learned potential PET-MAD-S 1.6, which only proposes structures, 2 runs (96 atoms): 158 to 185 s each on 8 vCPUs (AMD EPYC, Intel Xeon)."]}